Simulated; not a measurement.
{"formula": "Ti5V7", "space_group": "P-3m1", "property": "altermagnetism and spin splitting", "method": {"name": "r²SCAN", "program": "dft", "known_error": "Its classing of a given order agreed with a second analysis for all 137 antiferromagnets in our tests, so it is as sure as the calculated order and structure."}, "notes": ["The remaining notes are on the crystal's structure and ground state.", "r²SCAN can give a metal moments that are too large, or that the real one lacks, and can choose the wrong order."], "caution": "The crystal's structure or ground state is in some doubt; see the notes after the results.", "values": {"is_altermagnet": false, "largest_spin_moment_within_a_sphere_μB": 0.95}, "structure": {"cell": {"a": 5.054, "c": 8.339}, "sites": [["Ti", "1a", 0, 0, 0], ["Ti", "2d", "1/3", "2/3", 0.0608], ["Ti", "2d", "1/3", "2/3", 0.4406], ["V", "1b", 0, 0, 0.5], ["V", "6i", 0.1729, 0.8271, 0.742]], "relaxed_in": "r²SCAN", "starting_structure": "a guess, made by putting other elements into another crystal's structure, and relaxing or resizing it with learned potentials"}, "ground_state": {"method": "r²SCAN", "program": "dft", "energy_above_hull_meV_per_atom": 129, "magnetic_order": "antiferromagnetic", "kind_of_order_is_decided_in_this_method": false}, "notes_on_the_results": {"notes": ["In the calculated order, spins are parallel out to 2.43 Å, and opposed in 2/3 of the V2–V2 pairs at 2.62 Å. An element's sites are numbered as they come in the structure. The real crystal's pattern can be another.", "It isn't an altermagnet, since a translation takes one spin's atoms to the other's, which makes the two spins' bands the same at every k-point. None of the orders that were searched is one.", "The remaining notes are on the crystal's structure and ground state.", "The magnetic order is undecided, since the lowest states are too close to rank with confidence.", "In its magnetic order, a distortion strains the crystal by up to 1.0% and shifts atoms by up to 0.02 Å, which is averaged out in the structure that is given."]}}